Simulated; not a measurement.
{"material": "P-43m Cu₃NbS₄(110) on Fm-3m Na₂O(110)", "family": "junctions of semiconductors and insulators", "design": {"substrate": "Na2O", "film": "Cu3NbS4", "fit": 1}, "method": "One abrupt interface between two stoichiometric slabs in vacuum, at 0 K, with the film strained to the substrate. Indices are on the axes of each space group's standard setting. Each crystal was relaxed beforehand in r²SCAN+rVV10 in VASP. The learned potential PET-MAD ranked its faces and endings, and with D3 chose the arrangement, and but for magnetic metals and some other magnets set the film's thinning and inner displacements and each slab's far face, which DFT holds as they are. r²SCAN+rVV10 in our DFT code (PAW, 480 eV, dipole correction) relaxed up to 6 Å on each side of the interface, and the same atoms of each slab alone, for up to three pairs of endings. The values are those of the pair with the highest work of separation less the cost of its two cuts, which is the potential's less what the bare slabs gain in DFT. That pair's bare film is then compared, by its shape, with a table, made once beforehand, of the substrates that this library's calculations relaxed for the same cut of its face. Here the most like of them lies clearly above the lowest in a cell that tiles this one, of those with no more paired anions. So the film is also started from that lowest slab, strained to fit, and relaxed and run in the same way as the search's. It ends 0.05 J/m² lower, so the work of separation, the film's bare levels and the dipole are that film's. The field that carries the film's band edges to the interface in the joined cell is still fitted with the search's own film. Band edges are those of the unstrained bulk crystals in HSE06, plus any spin–orbit shift, lined up by the atoms' potentials in each slab's middle, and followed to the interface along any field there. The spin–orbit shifts of Cu₃NbS₄ are from r²SCAN in VASP.", "check_against_measurements": {"summary": "The valence offsets were compared with published measurements on 103 pairs, whatever face was measured, and the conduction offsets on 40, many of them derived from measured gaps. They were 0.91 and 0.93 eV off (root mean square). Half of the valence offsets were within 0.38 eV, but 19 missed by over 1 eV, and the worst by 3.9 eV. Sorted afterwards, those with a face that is said to be made neutral by a partly filled plane, or with a warning of a field, did no better than predicting no change, and those with a gap of over 6 eV were about 1.2 eV off. The work and the dipole are unchecked. About a fifth of the library was added after this comparison: most of its magnets, ordered alloys and semimetals, every crystal of over 24 atoms, and those with Pr, Nd or a noble gas.", "properties": {"valence offset": {"bar": "missed, with a mean error in a change of 0.92 eV, against a bar of 0.35 and 1.76 for predicting no change", "least_change_taken_as_resolved": "0.95 eV"}, "conduction offset": {"bar": "missed, with a mean error in a change of 0.70 eV, against a bar of 0.35 and 1.42 for predicting no change", "least_change_taken_as_resolved": "0.95 eV"}}}, "known_limit": "Our DFT code often warns that a k-mesh, which is shifted off Γ, lacks the crystal's symmetry. For 107 bulk crystals with that warning, the HSE06 gaps were within 0.1 eV of VASP's. Its effect on the slabs is untested.", "warnings": ["Nothing tests how far the two crystals would react in time, or whether this interface could be grown. Other faces, endings or oxygen contents can give very different values."], "caution": "Some of these results are doubtful; see the notes after them.", "substrate": {"formula": "Na2O", "space_group": "Fm-3m", "lattice_lengths_A": [5.461, 5.461, 5.461], "face": "(110)", "cells_in_the_ending": 1, "outer_planes_before_relaxing": "Na₂O, Na₂O at 1.9 Å", "on_the_relaxed_bare_face": "each element's outermost atom lies at a depth of 0.0 Å for Na and 0.2 Å for O", "hse06_gap_eV": 3.59, "r2scan_rvv10_gap_without_spin_orbit_coupling_eV": 2.64, "spin_orbit_coupling_included": false, "bare_ionisation_energy_eV": 4.77, "bare_electron_affinity_eV": 1.18}, "film": {"formula": "Cu3NbS4", "space_group": "P-43m", "lattice_lengths_A": [5.448, 5.448, 5.448], "face": "(110)", "cells_in_the_ending": 1, "outer_planes_before_relaxing": "CuS, CuNbS₂ at 1.9 Å (the cut goes through a plane of Cu₂S₂, and leaves it partly filled, with CuS)", "on_the_relaxed_bare_face": "each element's outermost atom lies at a depth of 0.0 Å for S, 1.7 Å for Nb and 1.9 Å for Cu", "note": "The lattice lengths are the unstrained crystal's, and the bare levels the strained film's.", "hse06_gap_eV": 2.58, "r2scan_rvv10_gap_without_spin_orbit_coupling_eV": 1.81, "spin_orbit_coupling_included": true, "bare_ionisation_energy_eV": 7.48, "bare_electron_affinity_eV": 4.91}, "fit": "1 cell of Cu₃NbS₄(110) on 2 of Na₂O(110), with [001] along [001], in 42.2 Å² and 100 atoms; the film is strained by +0.2% and +0.2% in the plane and +0.0% along its normal", "values": {"valence_offset_eV": 0.32, "conduction_offset_eV": -0.7, "work_of_separation_J_per_m2": 0.93, "shortest_distance_across_A": 1.83, "interface_dipole_eV": 3.03, "alignment": "straddling (type I), with the lower conduction edge in Cu₃NbS₄ and the higher valence edge in Cu₃NbS₄"}, "standard_errors": {}, "definitions": {"valence_offset_eV": "The film's valence edge less the substrate's.", "conduction_offset_eV": "The film's conduction edge less the substrate's.", "work_of_separation_J_per_m2": "The energy to part the interface into two relaxed slabs, with the film still strained.", "shortest_distance_across_A": "The shortest distance between an atom of the substrate and one of the film.", "interface_dipole_eV": "How far joining raises the film's levels against the substrate's, from where a common vacuum level puts them."}, "search": ["the learned potential PET-MAD, with D3's dispersion, relaxed 32 placings, and has a work of separation of 1.03 J/m² for this one, against its own bare slabs", "Na₂O ends, before relaxing and in one cell of its face, in Na₂O, Na₂O at 1.9 Å", "Cu₃NbS₄ ends, before relaxing and in one cell of its face, in CuS, CuNbS₂ at 1.9 Å (the cut goes through a plane of Cu₂S₂, and leaves it partly filled, with CuS)"], "other_endings": [], "bonding": "shortest distance across 1.83 Å (Cu–O, the film's atom first); contacts within 1.17 times their covalent radii and 0.7 Å of both atoms' shortest: Cu–O 2.4 per nm² at 1.83 Å, S–Na 4.7 per nm² at 2.75–2.82 Å", "structure": {"cell_A": [[0.0, 5.461, 0.0], [-7.723, 0.0, 0.0], [0.0, 0.0, 51.84]], "symbols": "Na Na O Na Na O Na Na O Na Na O Na Na O Na Na O Na Na O Na Na O Na Na O Na Na O Na Na O Na Na O Na Na O Na Na O Na Na O Na Na O Na Na O Na Na O Na Na O Na Na O Cu S Cu Nb S S S Cu Cu S Cu Nb S S S Cu Cu S Cu Nb S S S Cu Cu S Cu Nb S S S Cu Cu S Cu Nb S S S Cu", "substrate_atoms": 60, "positions_from_the_learned_potential_A": [[-3.86, 3.99, 6.81], [-3.86, 1.46, 6.81], [-1.93, 2.73, 6.96], [-1.93, 1.36, 8.78], [-1.93, 4.1, 8.78], [-3.86, 5.46, 8.7], [-3.86, 4.09, 10.69], [-3.86, 1.37, 10.69], [-1.93, 2.73, 10.71], [-1.93, 1.37, 12.61], [-1.93, 4.1, 12.61], [-3.86, 0.0, 12.61], [-3.86, 4.1, 14.54], [-3.86, 1.37, 14.54], [-1.93, 2.73, 14.54], [-1.93, 1.37, 16.47], [-1.93, 4.1, 16.47], [-3.86, 0.0, 16.47], [-3.86, 4.1, 18.4], [-3.86, 1.37, 18.4], [-1.93, 2.73, 18.4], [-1.94, 1.36, 20.34], [-1.95, 4.1, 20.32], [-3.86, 0.0, 20.35], [-3.87, 4.07, 22.28], [-3.88, 1.4, 22.3], [-1.93, 2.73, 22.3], [-1.84, 1.3, 24.3], [-1.75, 4.11, 24.13], [-3.84, 5.46, 24.06], [-7.72, 3.99, 6.81], [-7.72, 1.46, 6.81], [-5.79, 2.73, 6.96], [-5.79, 1.36, 8.78], [-5.79, 4.1, 8.78], [-7.72, 5.46, 8.7], [-0.0, 4.09, 10.69], [-7.72, 1.37, 10.69], [-5.79, 2.73, 10.71], [-5.79, 1.37, 12.61], [-5.79, 4.1, 12.61], [0.0, 0.0, 12.61], [0.0, 4.1, 14.54], [0.0, 1.37, 14.54], [-5.79, 2.73, 14.54], [-5.79, 1.37, 16.47], [-5.79, 4.1, 16.47], [0.0, 0.0, 16.47], [0.0, 4.1, 18.4], [0.0, 1.37, 18.4], [-5.79, 2.73, 18.4], [-5.78, 1.37, 20.33], [-5.77, 4.1, 20.32], [-7.72, 0.0, 20.27], [-7.71, 4.1, 22.14], [-7.71, 1.38, 22.2], [-5.8, 2.74, 22.29], [-5.91, 1.29, 24.35], [-5.93, 4.16, 24.19], [-0.01, 0.0, 23.94], [-2.33, 1.62, 44.59], [-4.13, 2.82, 45.03], [-4.39, 4.11, 43.12], [-4.47, 1.38, 43.21], [-2.52, 0.05, 43.04], [-6.28, 0.0, 43.15], [-4.51, 2.68, 41.3], [-6.4, 1.32, 41.25], [-2.58, 1.42, 41.19], [-0.61, 2.71, 41.18], [-0.61, 4.11, 39.3], [-0.6, 1.38, 39.3], [-6.44, 0.04, 39.3], [-2.49, 0.04, 39.3], [-0.6, 2.71, 37.41], [-2.53, 1.37, 37.38], [-6.39, 1.38, 37.38], [-4.46, 2.71, 37.34], [-4.47, 4.11, 35.45], [-4.46, 1.38, 35.45], [-2.58, 0.04, 35.45], [-6.35, 0.04, 35.45], [-4.46, 2.71, 33.56], [-6.39, 1.37, 33.53], [-2.53, 1.38, 33.52], [-0.6, 2.71, 33.49], [-0.61, 4.11, 31.6], [-0.6, 1.38, 31.6], [-6.44, 0.04, 31.6], [-2.49, 0.04, 31.6], [-0.62, 2.72, 29.72], [-2.58, 1.44, 29.74], [-6.4, 1.38, 29.66], [-4.5, 2.7, 29.69], [-4.56, 4.17, 27.98], [-4.45, 1.44, 27.73], [-2.6, 0.03, 27.84], [-6.34, 0.13, 27.73], [-4.23, 2.87, 25.92], [-3.57, 5.14, 25.85]], "relaxed_positions_A": [[-3.86, 3.99, 6.81], [-3.86, 1.46, 6.81], [-1.93, 2.73, 6.96], [-1.93, 1.36, 8.78], [-1.93, 4.1, 8.78], [-3.86, 5.46, 8.7], [-3.86, 4.09, 10.69], [-3.86, 1.37, 10.69], [-1.93, 2.73, 10.71], [-1.93, 1.37, 12.61], [-1.93, 4.1, 12.61], [-3.86, 0.0, 12.61], [-3.86, 4.1, 14.54], [-3.86, 1.37, 14.54], [-1.93, 2.73, 14.54], [-1.93, 1.37, 16.47], [-1.93, 4.1, 16.47], [-3.86, 0.0, 16.47], [-3.86, 4.1, 18.4], [-3.86, 1.37, 18.4], [-1.93, 2.73, 18.4], [-1.94, 1.36, 20.35], [-1.94, 4.1, 20.34], [-3.86, -0.0, 20.35], [-3.86, 4.06, 22.3], [-3.86, 1.39, 22.32], [-1.92, 2.73, 22.32], [-1.83, 1.32, 24.3], [-1.75, 4.11, 24.16], [-3.82, 5.45, 24.11], [-7.72, 3.99, 6.81], [-7.72, 1.46, 6.81], [-5.79, 2.73, 6.96], [-5.79, 1.36, 8.78], [-5.79, 4.1, 8.78], [-7.72, 5.46, 8.7], [-0.0, 4.09, 10.69], [-7.72, 1.37, 10.69], [-5.79, 2.73, 10.71], [-5.79, 1.37, 12.61], [-5.79, 4.1, 12.61], [0.0, 0.0, 12.61], [0.0, 4.1, 14.54], [0.0, 1.37, 14.54], [-5.79, 2.73, 14.54], [-5.79, 1.37, 16.47], [-5.79, 4.1, 16.47], [0.0, 0.0, 16.47], [0.0, 4.1, 18.4], [0.0, 1.37, 18.4], [-5.79, 2.73, 18.4], [-5.78, 1.36, 20.34], [-5.77, 4.1, 20.33], [-7.72, 0.0, 20.28], [-7.7, 4.09, 22.16], [-7.71, 1.38, 22.21], [-5.79, 2.73, 22.31], [-5.89, 1.3, 24.33], [-5.92, 4.16, 24.23], [0.0, 0.01, 23.96], [-2.36, 1.63, 44.67], [-4.16, 2.82, 45.11], [-4.42, 4.12, 43.2], [-4.5, 1.39, 43.29], [-2.55, 0.05, 43.12], [-6.32, 0.01, 43.23], [-4.54, 2.69, 41.38], [-6.44, 1.32, 41.33], [-2.61, 1.43, 41.26], [-0.64, 2.71, 41.26], [-0.64, 4.11, 39.38], [-0.64, 1.38, 39.38], [-6.47, 0.05, 39.38], [-2.52, 0.04, 39.38], [-0.63, 2.71, 37.49], [-2.56, 1.38, 37.46], [-6.43, 1.38, 37.45], [-4.49, 2.71, 37.42], [-4.5, 4.11, 35.53], [-4.5, 1.38, 35.53], [-2.61, 0.05, 35.53], [-6.38, 0.04, 35.53], [-4.49, 2.71, 33.64], [-6.43, 1.38, 33.61], [-2.56, 1.38, 33.6], [-0.63, 2.71, 33.57], [-0.64, 4.11, 31.68], [-0.64, 1.38, 31.68], [-6.47, 0.05, 31.68], [-2.52, 0.04, 31.68], [-0.65, 2.72, 29.8], [-2.61, 1.44, 29.81], [-6.43, 1.38, 29.74], [-4.52, 2.7, 29.77], [-4.57, 4.16, 28.04], [-4.5, 1.43, 27.79], [-2.64, 0.01, 27.94], [-6.39, 0.11, 27.83], [-4.27, 2.87, 26.01], [-3.58, 5.19, 25.91]], "largest_force_eV_per_A": 0.02}, "notes_on_the_results": {"warnings": ["Cu₃NbS₄'s bare levels, and so the dipole, are those of its partly filled plane, and may be far from a real surface's. So may the line-up, where the crystals hardly bond.", "The joined cell has rearranged, moving an atom of Cu in Cu₃NbS₄ by 1.9 Å, and another search could end elsewhere.", "Alone, the slab of Cu₃NbS₄ has rearranged, moving an atom of Cu by 4.0 Å. Its bare levels are that slab's, and the work is measured against it.", "The joined cell is the search's own, and wasn't started again from the lower bare film, so it may not be the lowest. A lower one would have a higher work, and could have another line-up and dipole.", "The comparison with measurements had each search's own bare slabs and joined cell, so it doesn't test a work that is found this way."]}, "run_times": ["structure search with the learned potential PET-MAD and D3 (100 atoms): 245 s on 16 vCPUs (AMD EPYC).", "r²SCAN+rVV10 potentials and edges of a bulk crystal in our DFT code, 2 runs (3 to 8 atoms): 8 to 9 s each on 16 vCPUs (AMD EPYC, Intel Xeon).", "HSE06 band edges of a bulk crystal in our DFT code, 2 runs (3 to 8 atoms): 6 to 28 s each on 16 vCPUs (AMD EPYC, Intel Xeon).", "r²SCAN+rVV10 relaxation of a slab in our DFT code, 3 runs (40 to 100 atoms): 51 to 343 s each on 16 vCPUs (Intel Xeon).", "r²SCAN+rVV10 single point of a slab in our DFT code, 3 runs (40 to 100 atoms): 28 to 161 s each on 16 vCPUs (Intel Xeon).", "r²SCAN+rVV10 relaxation of the film that starts from the table's slab in our DFT code (40 atoms): 92 s on 16 vCPUs (Intel Xeon).", "r²SCAN+rVV10 single point of the film that starts from the table's slab in our DFT code (40 atoms): 48 s on 16 vCPUs (Intel Xeon).", "HSE06 band edges of Na₂O, at listed points and over the zone, in our DFT code (3 atoms): 12 s on 16 vCPUs (Intel Xeon).", "HSE06 band edges of Cu₃NbS₄, at listed points and over the zone, in our DFT code (8 atoms): 17 s on 16 vCPUs (AMD EPYC)."]}